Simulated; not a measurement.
{"formula": "LiGd4AuO8", "space_group": "Cmmm", "property": "effective masses", "method": {"name": "r²SCAN without spin–orbit coupling or phonons, as the bare bands' conductivity masses, averaged over each edge's carriers at 300 K", "program": "The DFT code and BoltzTraP2 26.3.1", "known_error": "We have no test on magnets, whose masses depend strongly on the functional."}, "notes": ["A carrier's mass is the harmonic mean over directions.", "The distance to the next band is the least at one k-point, among the states within 0.1 eV of the edge.", "The moments are held in their order, which a real crystal may have lost at 300 K. Another order, even of nearly the same energy, can halve or double a heavy mass.", "Values are capped at 50 mₑ. A heavier mass is only rough, and the interpolation's noise can make it far too light.", "Coordinates of k are in the reciprocal axes of the conventional cell.", "The remaining notes are on the crystal's structure and ground state.", "The gap in r²SCAN is typically 20 to 30% too narrow, by our tests.", "r²SCAN can choose the wrong magnetic order, or give one to a crystal that really has none."], "values": {"electron_mass_mₑ": 1.4, "electron_masses_by_direction_mₑ": {"along c": 0.96, "along a": 0.96, "along b": "over 50"}, "electron_density_of_states_mass_mₑ": 3.5, "effective_density_of_conduction_states_at_300_K_per_cm3": 1.7e+20, "conduction_bottom_at": "zone-boundary point k = (0.5, 0.5, 0.5)", "distance_to_the_next_conduction_band_of_its_spin_eV": 2.01, "hole_mass_mₑ": 2.5, "hole_masses_by_direction_mₑ": {"along c": 1.6, "along a": 1.7, "along b": "over 50"}, "hole_density_of_states_mass_mₑ": 4.9, "effective_density_of_valence_states_at_300_K_per_cm3": 2.7e+20, "valence_top_at": "zone-boundary point k = (0.5, 0.5, 0.5)", "distance_to_the_next_valence_band_of_its_spin_eV": 0.12}, "structure": {"cell": {"a": 5.569, "b": 11.803, "c": 5.569}, "sites": [["Li", "2a", 0, 0, 0], ["Gd", "4i", 0, 0.3492, 0], ["Gd", "4j", 0, 0.1512, 0.5], ["Au", "2c", 0.5, 0, 0.5], ["O", "8m", 0.25, 0.25, 0.2496], ["O", "8o", 0.2479, 0, 0.2479]], "relaxed_in": "r²SCAN", "starting_structure": "a guess, made by putting other elements into another crystal's structure, and relaxing or resizing it with learned potentials"}, "ground_state": {"method": "r²SCAN", "program": "dft", "energy_above_hull_meV_per_atom": 15, "magnetic_order": "antiferromagnetic"}, "notes_on_the_results": {"notes": ["Electrons, whose edge lies at the zone-boundary point k = (0.5, 0.5, 0.5): 0.96 mₑ along c, 0.96 along a and 1900 along b, with a harmonic mean of 1.43. Their density-of-states mass, with all bands and valleys, is 3.51 mₑ. At the edge's own wavevector, the next band of its spin lies 2.15 eV higher. Among the states within 0.1 eV of the edge, that vertical distance falls to about 2.01 eV.", "Holes, whose edge lies at the zone-boundary point k = (0.5, 0.5, 0.5): 1.57 mₑ along c, 1.72 along a and 510 along b, with a harmonic mean of 2.46. Their density-of-states mass, with all bands and valleys, is 4.93 mₑ. At the edge's own wavevector, the next band of its spin lies 0.30 eV lower. Among the states within 0.1 eV of the edge, that vertical distance falls to about 0.12 eV."]}, "run_times": {"this_property": ["r²SCAN single point with band energies, 6 runs (14 atoms, 200 k-points, spin-polarised): from 18 s (bands at 1 k-point) to 2.5 min (bands at 320 k-points) on 16 vCPUs, summing to 7.2 min.", "BoltzTraP2, band interpolation and Boltzmann transport (14 atoms, 8 bands, 563 irreducible k-points): 6 s on 4 vCPUs (AMD EPYC).", "Together these used 1.9 vCPU-hours."]}}